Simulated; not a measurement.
{"series": "Ordered monolayers: R = ethyl; bare Co(0001); 4.76 molecules per nm²", "what_changes": "the head", "about": "These values are gathered from the members' own records, and the series may have further members that aren't given here. A pair of members is compared in the methods that have both. The methods disagree on it if two put it in opposite orders, each by more than any stated margin, and it's otherwise too close to tell if one is within that margin. Signs are counted likewise. A percentage is null where the mean size is within the margin. Agreement between methods doesn't show that they're right.", "quantities": [{"quantity": "the energy of the equation, per molecule, in eV", "methods_and_checks": ["Plane-wave PAW DFT in VASP 6.6.1, at 0 K with no vibrations. rev-vdW-DF2 relaxed the structures, and r²SCAN+rVV10, optB88-vdW and BEEF-vdW are single points on those. These calculations missed our marks against measured monolayers, as their changes of work function are off by 69 to 87%, mostly too negative, and their energies are unchecked. A second, harder search of 55 random layers found a packing over 0.1 eV lower for 3 of them, by up to 0.3 eV (16%). It moved their changes of work function, which depend strongly on the packing, by about 0.14 eV (12%) on average, and by up to 1.6 eV."], "members": [{"member": "R–COOH → RCOO* + ½ H₂", "rev-vdW-DF2": -1.18, "r²SCAN+rVV10": -1.24, "optB88-vdW": -1.35, "BEEF-vdW": -0.85}, {"member": "R–PO(OH)₂ → RPO₃H* + ½ H₂", "rev-vdW-DF2": -1.83, "r²SCAN+rVV10": -1.98, "optB88-vdW": -2.01, "BEEF-vdW": -1.25}, {"member": "R–SH → RS* + ½ H₂", "rev-vdW-DF2": -1.81, "r²SCAN+rVV10": -1.81, "optB88-vdW": -1.79, "BEEF-vdW": -1.27}], "agreement": {"margin": 0.1, "all methods": {"on_each_member's_sign": {"agree": 3, "disagree": 0}, "on_each_pair's_order": {"agree": 2, "disagree": 0, "too_close_to_tell": 1}}, "r²SCAN+rVV10 against rev-vdW-DF2": {"on_each_member's_sign": {"agree": 3, "disagree": 0}, "on_each_pair's_order": {"agree": 2, "disagree": 0, "too_close_to_tell": 1}, "mean_difference": -0.07, "mean_absolute_difference_as_percent_of_the_mean_size": 4.4, "mean_absolute_difference_in_changes_between_members_as_percent_of_their_mean_size": 23.1}, "optB88-vdW against rev-vdW-DF2": {"on_each_member's_sign": {"agree": 3, "disagree": 0}, "on_each_pair's_order": {"agree": 2, "disagree": 0, "too_close_to_tell": 1}, "mean_difference": -0.11, "mean_absolute_difference_as_percent_of_the_mean_size": 7.7, "mean_absolute_difference_in_changes_between_members_as_percent_of_their_mean_size": 30.8}, "BEEF-vdW against rev-vdW-DF2": {"on_each_member's_sign": {"agree": 3, "disagree": 0}, "on_each_pair's_order": {"agree": 2, "disagree": 0, "too_close_to_tell": 1}, "mean_difference": 0.483, "mean_absolute_difference_as_percent_of_the_mean_size": 30.1, "mean_absolute_difference_in_changes_between_members_as_percent_of_their_mean_size": 38.5}}}, {"quantity": "the change of work function, in eV", "methods_and_checks": ["Plane-wave PAW DFT in VASP 6.6.1, at 0 K with no vibrations. rev-vdW-DF2 relaxed the structures, and r²SCAN+rVV10, optB88-vdW and BEEF-vdW are single points on those. These calculations missed our marks against measured monolayers, as their changes of work function are off by 69 to 87%, mostly too negative, and their energies are unchecked. A second, harder search of 55 random layers found a packing over 0.1 eV lower for 3 of them, by up to 0.3 eV (16%). It moved their changes of work function, which depend strongly on the packing, by about 0.14 eV (12%) on average, and by up to 1.6 eV."], "members": [{"member": "R–COOH → RCOO* + ½ H₂", "rev-vdW-DF2": -1.6, "r²SCAN+rVV10": -1.63, "optB88-vdW": -1.57, "BEEF-vdW": -1.4}, {"member": "R–PO(OH)₂ → RPO₃H* + ½ H₂", "rev-vdW-DF2": -1.68, "r²SCAN+rVV10": -1.72, "optB88-vdW": -1.65, "BEEF-vdW": -1.48}, {"member": "R–SH → RS* + ½ H₂", "rev-vdW-DF2": -2.0, "r²SCAN+rVV10": -2.12, "optB88-vdW": -1.95, "BEEF-vdW": -1.79}], "agreement": {"margin": 0.3, "all methods": {"on_each_member's_sign": {"agree": 3, "disagree": 0}, "on_each_pair's_order": {"agree": 1, "disagree": 0, "too_close_to_tell": 2}}, "r²SCAN+rVV10 against rev-vdW-DF2": {"on_each_member's_sign": {"agree": 3, "disagree": 0}, "on_each_pair's_order": {"agree": 2, "disagree": 0, "too_close_to_tell": 1}, "mean_difference": -0.0633, "mean_absolute_difference_as_percent_of_the_mean_size": 3.6, "mean_absolute_difference_in_changes_between_members_as_percent_of_their_mean_size": null}, "optB88-vdW against rev-vdW-DF2": {"on_each_member's_sign": {"agree": 3, "disagree": 0}, "on_each_pair's_order": {"agree": 1, "disagree": 0, "too_close_to_tell": 2}, "mean_difference": 0.0367, "mean_absolute_difference_as_percent_of_the_mean_size": 2.1, "mean_absolute_difference_in_changes_between_members_as_percent_of_their_mean_size": null}, "BEEF-vdW against rev-vdW-DF2": {"on_each_member's_sign": {"agree": 3, "disagree": 0}, "on_each_pair's_order": {"agree": 2, "disagree": 0, "too_close_to_tell": 1}, "mean_difference": 0.203, "mean_absolute_difference_as_percent_of_the_mean_size": 11.6, "mean_absolute_difference_in_changes_between_members_as_percent_of_their_mean_size": null}}}]}